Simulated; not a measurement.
{"formula": "Ti2Pd9Al", "space_group": "P4/mmm", "property": "orbital make-up of the electronic states", "method": {"name": "r²SCAN, with Löwdin's projections of the states", "program": "our DFT code", "known_error": "In our tests on 61 crystals, our DFT code and VASP agreed within 0.05 eV on a centre and 1 point on a share nine times in ten, but another choice of orbitals often changes a share by 10 to 60% of itself, and typically moves a centre by 0.1 eV, or by 0.3 for an early metal's d and 0.7 for a metal's p."}, "notes": ["Our DFT code projects the states on free atoms' orbitals, made orthogonal by Löwdin's method, and our own script averages over energy, so counts and shares are approximate.", "A shell's centre is the mean energy of the middle 80% of its filled states, over all its element's atoms, and its marks are the means around their 10% and 90% points. Its count includes its share of the bonds, so a formally empty shell has one too.", "Energies are from the Fermi level, and states are counted down to −12 eV, or −17 for Ti 3d and Al 3p. A shell may have gaps between its marks, so its centre is a mean and needn't be a level. Weight in a distant band can pull a mark far out, and the centre too.", "Densities of states are of both spins, and are converged to about 5%, except beside narrow peaks and in dips. Those at the Fermi level are averaged over about 0.1 eV, so beside a steep edge they take in its tail.", "The rest of the states lies in shells that aren't named, such as most elements' outer s, or in no orbital, as between the atoms. Most metals' empty p shells aren't projected on, so their neighbours' counts and shares take in part of that weight."], "structure": {"cell": {"a": 3.89, "c": 11.635}, "sites": [["Ti", "2g", 0, 0, 0.3287], ["Pd", "1c", 0.5, 0.5, 0], ["Pd", "2e", 0, 0.5, 0.5], ["Pd", "2h", 0.5, 0.5, 0.3334], ["Pd", "4i", 0, 0.5, 0.1672], ["Al", "1a", 0, 0, 0]], "relaxed_in": "r²SCAN", "starting_structure": "a guess, made by putting other elements into a known structure and scaling its cell"}, "values": {"filled_shells": {"Ti 3d": {"electrons_per_atom": 2.6, "centre_eV": -2.52, "lower_mark_eV": -4.9, "upper_mark_eV": -0.5}, "Pd 4d": {"electrons_per_atom": 9.3, "centre_eV": -3.06, "lower_mark_eV": -4.9, "upper_mark_eV": -1.0}, "Al 3p": {"electrons_per_atom": 1.9, "centre_eV": -3.96, "lower_mark_eV": -5.9, "upper_mark_eV": -1.1}}, "states_at_the_fermi_level_per_eV_per_atom": 0.34, "mean_states_per_eV_per_atom_in_ranges_from_the_fermi_level": {"−1.5 to 0 eV": 0.95, "−0.3 to 0 eV": 0.66, "0 to 0.3 eV": 0.15, "0 to 1.5 eV": 0.79}, "shares_at_the_fermi_level_percent": {"Pd 4d": 59, "Ti 3d": 20, "Al 3p": 3, "the rest": 18}, "states_at_the_fermi_level_per_eV_per_atom_of_its_element": {"Ti 3d": 0.41, "Pd 4d": 0.27, "Al 3p": 0.1}}, "ground_state": {"method": "r²SCAN", "program": "our DFT code", "energy_above_hull_meV_per_atom": 1, "magnetic_order": "none"}, "notes_on_the_results": {"notes": ["Within 1.5 eV of the Fermi level the density of states, per eV and atom and averaged over about 0.1 eV, is highest (1.77) at +1.20 eV. Within 1.5 eV of the Fermi level it is lowest (0.093) at +0.35 eV."]}, "run_times": {"this_property": ["Our DFT code, r²SCAN single point with density of states (12 atoms, 243 k-points, 1,734-point k-mesh for the density of states): 18 s on 16 vCPUs (Intel Xeon)."]}}